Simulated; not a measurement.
{"formula": "Sc5Zr2", "space_group": "C2/c", "property": "altermagnetism and spin splitting", "method": {"name": "r²SCAN", "program": "dft", "known_error": "Its classing of a given order agreed with a second analysis for all 137 antiferromagnets in our tests, so it is as sure as the calculated order and structure."}, "caution": "The crystal's structure or ground state is in some doubt; see the notes after the results.", "values": {"is_altermagnet": false, "largest_spin_moment_within_a_sphere_μB": 0.26}, "structure": {"cell": {"a": 14.315, "b": 5.718, "c": 8.357, "beta": 95.43}, "sites": [["Sc", "4e", 0, 0.1617, 0.25], ["Sc", "8f", 0.1397, 0.1661, 0.9609], ["Sc", "8f", 0.2164, 0.3313, 0.3256], ["Zr", "8f", 0.0682, 0.3352, 0.605]], "relaxed_in": "r²SCAN", "starting_structure": "a guess, made by putting other elements into another crystal's structure, and relaxing or resizing it with learned potentials"}, "ground_state": {"method": "r²SCAN", "program": "dft", "energy_above_hull_meV_per_atom": 15, "magnetic_order": "antiferromagnetic", "kind_of_order_is_decided_in_this_method": false}, "notes_on_the_results": {"notes": ["In the calculated order, spins are opposed in all of the Zr–Zr pairs at 3.13 Å and in all of the Sc3–Zr pairs at 3.23 Å. An element's sites are numbered as they come in the structure. The real crystal's pattern can be another.", "It isn't an altermagnet, since a translation takes one spin's atoms to the other's, which makes the two spins' bands the same at every k-point. None of the orders that were searched is one.", "The remaining notes are on the crystal's structure and ground state.", "The magnetic order is undecided, since the lowest states are too close to rank with confidence. DFT often gives a metal weak moments that the real one lacks, so this one's may not be real."]}}